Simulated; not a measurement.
{"series": "Wet etching by HF₂⁻ with NH₄⁺, with 3 further water molecules: MO₂(OH)–OMO₂OH", "what_changes": "the element M", "about": "These values are gathered from the members' own records, and the series may have further members that aren't given here. A pair of members is compared in the methods that have both. The methods disagree on it if two put it in opposite orders, each by more than any stated margin, and it's otherwise too close to tell if one is within that margin. Signs are counted likewise. A percentage is null where the mean size is within the margin. Agreement between methods doesn't show that they're right.", "quantities": [{"quantity": "the free-energy barrier at 25 °C, in kJ/mol, as the largest rise from the separate reactants, their complex or an intermediate", "methods_and_checks": ["Each cluster is a free molecule, whose name gives the bond that breaks after a dash, or as atoms 1 and 2 of its SMILES, and one step's rate isn't a film's etch rate. The functionals' values are def2-TZVPD single points by PySCF 2.15.1, in SMD water unless another continuum is named, on B3LYP-D4's structures, which a learned potential proposed, and with B3LYP-D4's vibrations. Any CCSD(T) is Psi4 1.11's DLPNO, with MP2's correction to the basis limit and ωB97M-V's solvation. The separate reactants are the cluster alone, and the etchant with its waters, each at 1 mol/L but for water, which is pure. Every method's barrier is along the path whose top is the lowest found by ωB97M-V, though it may start from a minimum beside that path, and every method's highest free energy is on that same path, which needn't be the lowest by the other methods. These calculations missed their check against measurements. ωB97M-V's barriers are 13 kJ/mol (17%) off on average for molecules in water, and order 49 of 53 clearly different pairs rightly, but its differences are about as far off as the measured ones are large. Against films' etch rates it's 27 kJ/mol (30%) off for Si, Ge and their compounds, and 44 (54%) too low for metals' oxides. It orders only 24 of 35 clear pairs of films rightly, and wrongly makes nitride faster than silica in dilute HF, and Ge slower than Si in H₂O₂.", "A metal starts with at most four neighbours here, fewer than it has in many solids, and so may react far more easily than its film. Its levels include its uptake of water, which is taken to be fast, so they aren't like for like with a nonmetal's. It can take up only the case's own few waters, which it shares with any second metal, so it may still have too few.", "The etchant's parts start together, and the cost of bringing them together from a dilute bath is left out."], "members": [{"member": "MoO₂(OH)–OMoO₂OH", "note": "Binding first. Its zero leaves out the coming together of HF₂⁻ and NH₄⁺ from a dilute bath, whose free energy is +11 kJ/mol by ωB97M-V at 1 mol/L, from three waters round each. Its record lists a doubt.", "ωB97M-V": 42.2, "PBE0-D3(BJ)": 29.4, "r²SCAN-D4": 28.6, "LC-ωPBE-D3(BJ)": 41.9, "ωB97M-V in C-PCM": 63.0}, {"member": "WO₂(OH)–OWO₂OH", "note": "Binding first. Its zero leaves out the coming together of HF₂⁻ and NH₄⁺ from a dilute bath, whose free energy is +11 kJ/mol by ωB97M-V at 1 mol/L, from three waters round each. Its record lists a doubt.", "ωB97M-V": 55.2, "PBE0-D3(BJ)": 49.3, "r²SCAN-D4": 53.4, "LC-ωPBE-D3(BJ)": 53.0, "ωB97M-V in C-PCM": 61.9}], "agreement": {"margin": 4.0, "all methods": {"on_each_member's_sign": {"agree": 2, "disagree": 0}, "on_each_pair's_order": {"agree": 0, "disagree": 0, "too_close_to_tell": 1}}, "PBE0-D3(BJ) against ωB97M-V": {"on_each_member's_sign": {"agree": 2, "disagree": 0}, "on_each_pair's_order": {"agree": 1, "disagree": 0}, "mean_difference": -9.35, "mean_absolute_difference_as_percent_of_the_mean_size": 19.2, "mean_absolute_difference_in_changes_between_members_as_percent_of_their_mean_size": 53.1}, "r²SCAN-D4 against ωB97M-V": {"on_each_member's_sign": {"agree": 2, "disagree": 0}, "on_each_pair's_order": {"agree": 1, "disagree": 0}, "mean_difference": -7.7, "mean_absolute_difference_as_percent_of_the_mean_size": 15.8, "mean_absolute_difference_in_changes_between_members_as_percent_of_their_mean_size": 90.8}, "LC-ωPBE-D3(BJ) against ωB97M-V": {"on_each_member's_sign": {"agree": 2, "disagree": 0}, "on_each_pair's_order": {"agree": 1, "disagree": 0}, "mean_difference": -1.25, "mean_absolute_difference_as_percent_of_the_mean_size": 2.6, "mean_absolute_difference_in_changes_between_members_as_percent_of_their_mean_size": 14.6}, "ωB97M-V in C-PCM against ωB97M-V": {"on_each_member's_sign": {"agree": 2, "disagree": 0}, "on_each_pair's_order": {"agree": 0, "disagree": 0, "too_close_to_tell": 1}, "mean_difference": 13.7, "mean_absolute_difference_as_percent_of_the_mean_size": 28.2, "mean_absolute_difference_in_changes_between_members_as_percent_of_their_mean_size": 108.5}}}, {"quantity": "the path's highest free energy above the separate reactants at 25 °C, in kJ/mol", "methods_and_checks": ["Each cluster is a free molecule, whose name gives the bond that breaks after a dash, or as atoms 1 and 2 of its SMILES, and one step's rate isn't a film's etch rate. The functionals' values are def2-TZVPD single points by PySCF 2.15.1, in SMD water unless another continuum is named, on B3LYP-D4's structures, which a learned potential proposed, and with B3LYP-D4's vibrations. Any CCSD(T) is Psi4 1.11's DLPNO, with MP2's correction to the basis limit and ωB97M-V's solvation. The separate reactants are the cluster alone, and the etchant with its waters, each at 1 mol/L but for water, which is pure. Every method's barrier is along the path whose top is the lowest found by ωB97M-V, though it may start from a minimum beside that path, and every method's highest free energy is on that same path, which needn't be the lowest by the other methods. These calculations missed their check against measurements. ωB97M-V's barriers are 13 kJ/mol (17%) off on average for molecules in water, and order 49 of 53 clearly different pairs rightly, but its differences are about as far off as the measured ones are large. Against films' etch rates it's 27 kJ/mol (30%) off for Si, Ge and their compounds, and 44 (54%) too low for metals' oxides. It orders only 24 of 35 clear pairs of films rightly, and wrongly makes nitride faster than silica in dilute HF, and Ge slower than Si in H₂O₂.", "A metal starts with at most four neighbours here, fewer than it has in many solids, and so may react far more easily than its film. Its levels include its uptake of water, which is taken to be fast, so they aren't like for like with a nonmetal's. It can take up only the case's own few waters, which it shares with any second metal, so it may still have too few.", "The etchant's parts start together, and the cost of bringing them together from a dilute bath is left out."], "members": [{"member": "MoO₂(OH)–OMoO₂OH", "ωB97M-V": 17.2, "PBE0-D3(BJ)": 1.8, "r²SCAN-D4": -2.9, "LC-ωPBE-D3(BJ)": 16.3, "ωB97M-V in C-PCM": 5.0}, {"member": "WO₂(OH)–OWO₂OH", "ωB97M-V": -37.7, "PBE0-D3(BJ)": -22.0, "r²SCAN-D4": -44.8, "LC-ωPBE-D3(BJ)": -38.6, "ωB97M-V in C-PCM": -64.6}], "agreement": {"margin": 4.0, "all methods": {"on_each_member's_sign": {"agree": 1, "disagree": 0, "too_close_to_tell": 1}, "on_each_pair's_order": {"agree": 1, "disagree": 0}}, "PBE0-D3(BJ) against ωB97M-V": {"on_each_member's_sign": {"agree": 1, "disagree": 0, "too_close_to_tell": 1}, "on_each_pair's_order": {"agree": 1, "disagree": 0}, "mean_difference": 0.15, "mean_absolute_difference_as_percent_of_the_mean_size": 56.6, "mean_absolute_difference_in_changes_between_members_as_percent_of_their_mean_size": 56.6}, "r²SCAN-D4 against ωB97M-V": {"on_each_member's_sign": {"agree": 1, "disagree": 0, "too_close_to_tell": 1}, "on_each_pair's_order": {"agree": 1, "disagree": 0}, "mean_difference": -13.6, "mean_absolute_difference_as_percent_of_the_mean_size": 49.5, "mean_absolute_difference_in_changes_between_members_as_percent_of_their_mean_size": 23.7}, "LC-ωPBE-D3(BJ) against ωB97M-V": {"on_each_member's_sign": {"agree": 2, "disagree": 0}, "on_each_pair's_order": {"agree": 1, "disagree": 0}, "mean_difference": -0.9, "mean_absolute_difference_as_percent_of_the_mean_size": 3.3, "mean_absolute_difference_in_changes_between_members_as_percent_of_their_mean_size": 0.0}, "ωB97M-V in C-PCM against ωB97M-V": {"on_each_member's_sign": {"agree": 2, "disagree": 0}, "on_each_pair's_order": {"agree": 1, "disagree": 0}, "mean_difference": -19.5, "mean_absolute_difference_as_percent_of_the_mean_size": 71.2, "mean_absolute_difference_in_changes_between_members_as_percent_of_their_mean_size": 26.8}}}]}